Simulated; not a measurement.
{"film": "amorphous InGaZnO₄ (cooled at 270 K/ps)", "defect": "an oxygen vacancy", "series": "Oxygen vacancies in amorphous InGaZnO₄ (cooled at 270 K/ps), from site to site", "method": "Plane-wave PAW DFT in our DFT code, at the one k-point (¼, ¼, ¼) and at the film's own fixed lattice. r²SCAN found the structures, with the middle of a smooth cutoff at 330 eV in the searches and then at 540 eV. HSE06, DD-PBE0 and HISS are single points at those structures, at 510 eV. DD-PBE0 has 1/ε∞ = 0.279 of exact exchange, by the film's calculated ε∞, and HISS is a double range-separated hybrid. An even number of electrons was relaxed without spin, and then tested for a lower magnetic state in r²SCAN, but in the hybrids only at saddles with a narrow gap. \"HSE06, relaxed\" is no single point, but has each structure converged again in HSE06. At each charge DFT relaxed starting structures about the site, and for a full shell that stayed there a learned potential proposed more. The lowest form at the site was taken, which needn't be the lowest in the cell. Where hops were searched, it then settled, step by step, into any lower minimum that it reaches with its electrons kept, either over less than 0.2 eV or, if that minimum is no hop away, by a way no higher than its lowest hop. Values are for the settled form unless they say otherwise. A vacancy lies at that O site of the perfect film which is left over when all O are matched to those by the least movement, so it can move while trapped electrons stay on some of the same metals. An ionised one often settles at another site, and its main level then includes that move. Annealing, which wasn't done, would let an ionised one find lower sites and the glass close up further about it, and so raise its levels. A hop moves an O or H by over 1.5 Å to another site, or changes what an H is bonded to. It keeps any trapped electrons at every minimum and saddle on its way, and in r²SCAN has a barrier back of at least 0.15 eV. Its barrier is r²SCAN's highest saddle over the start, with no zero-point energy or correction for images. Where it has several, those within 0.1 eV of that one were tested too, and some lower ones, as where its prefactor is large. Its rate adds the waiting time over any of them that lengthens the wait by a quarter or more in some method. An untested one may still be the slowest. A rate is along that one way, and counts no time in any minimum but the start. A hop's end may fall further. A single hop may be undone, so these aren't the activation energies of diffusion. Climbing-image nudged elastic bands (NEBs) ran towards the likeliest neighbouring minima. A saddle was sought at each hump, and any that converged was relaxed down both sides, until saddles, or NEBs with no hump, joined the two ends, or a few rounds had run. The lowest hops found are given, with each sort of end in turn. Rates are from harmonic transition-state theory with quantum modes and no thermal expansion, times Skodje and Truhlar's tunnelling factor for a parabolic barrier. A prefactor is one saddle's rate divided by exp(−barrier/kT), so it includes the zero-point energy, which the barrier leaves out. Every method's rate has r²SCAN's prefactor, in which any other mode within 15 cm⁻¹ of zero counts as 15. The modes are the whole cell's, at the lower cutoff. Structures and charges are r²SCAN's. In, Ga and Zn count as bonded to O within 2.65, 2.35 and 2.5 Å, and to H within 2.45, 2.2 and 2.25. A bond to O is broken or made if it passes that by 0.15 Å on both sides. Coordinates are in Å from the O, the vacant site, the H or the middle of two H.", "film's_making": "The film is modelled by 8 cubic, periodic and stoichiometric cells of 168 atoms, with no surface and no hydrogen of their own. A learned potential cooled each from a melt, at 270 K/ps from 1,900 to 700 K, at no pressure. r²SCAN relaxed the cells to zero pressure, though a cube keeps a shear stress of about 1 GPa, and aged them: it put a vacancy (neutral, and +2) or a proton at each O, or a hydride beside each metal atom, relaxed, undid that and relaxed again, and kept any form that was over 0.04 eV lower with no O–O or metal–metal bond. A wider search can still find lower ones. A sputtered or ALD film isn't made so, and its structure may differ.", "known_errors": "At 34 sites r²SCAN's search was repeated with twice the effort and another seed. Of their 50 lowest barriers, 37 stayed within 0.05 eV. The rest moved by a median of 24%, and three several-fold, mostly as the defect began in another form. At the full cutoff and with opposite finite differences, 12 hops' r²SCAN prefactors moved by 0.08 of a decade (root mean square; 20%), but the harmonic approximation itself wasn't tested. Converged again in cells eight times as large, in r²SCAN at the lower cutoff, 61 barriers moved by 0.10 eV (root mean square; 12% of their mean), and most where the defect rearranges the film widely. Nine more had saddles whose filled level lay over r²SCAN's conduction edge or within 0.3 eV of it, and at least four of those ionised. Even with their electrons kept at the defect, the nine fell by 25% on average (17% in HSE06 at those structures), and two by over 75%. At the same structures, 31 r²SCAN barriers differed in VASP by 0.05 eV (root mean square; 6%). Against the RPA at the same structures, 36 barriers of defects with H were on average 12% lower in r²SCAN, and 7 to 8% in HSE06 and DD-PBE0, while HISS's scattered by 12%. For 24 of bare vacancies, the root mean square difference was 5% in HSE06 and DD-PBE0, 10% in r²SCAN and 14% in HISS. ", "lab_check": "We found no measured barrier or rate that is known to be this defect's, so these values are unchecked. Models of films' anneals and transistors' drift that were built on like calculations have missed their tests against measurements.", "cell": {"atoms": "In24 Ga24 Zn24 O96", "side_Å": 13.01, "film's_density_g/cm³": 5.75}, "site": "cell 3, site 101 (In2Ga), an O that was chosen at random, apart from its cell's others", "charges": [{"charge": "+2", "start": {"vacant_O_site_in_the_perfect_film,_which_isn't_the_chosen_one": {"its_metals_(and_how_many_O_each_has)": "Ga at 1.93 Å (4 O), Ga at 2.03 Å (5 O), In at 2.08 Å (5 O)", "Bader_charge_e": -1.32, "electron's_potential_energy_over_the_mean_at_O_eV": -0.07}}, "search": "25 relaxations at neighbouring places, 75 NEBs and 82 saddles, after pooling with another search in this cell", "hops": [{"hop": "the vacancy moves", "saddles_on_the_way": 2, "film's_change": {"furthest_move": "O by 2.07 Å", "move_over_0.5_Å": "4 O and 2 Zn", "bonds_broken": "1 In–O, 1 Ga–O and 2 Zn–O", "bonds_made": "1 In–O, 1 Ga–O and 4 Zn–O"}, "saddle": {"its_unstable_mode_moves_most": "O", "moving_O's_metals": "Zn at 1.89 Å (4 O), In at 2.05 Å (5 O), Zn at 2.23 Å (5 O), Zn at 2.47 Å (4 O)", "atoms_within_3.5_Å_of_the_moving_O_xyz": "O 0.00 0.00 0.00; Zn 1.07 -0.17 -1.55; In -0.84 1.20 1.43; Zn -0.96 -1.89 0.67; Zn 1.43 -0.75 1.87; O -0.52 -0.79 2.30; Zn -1.99 -0.10 -1.69; O -0.07 -2.78 -0.75; O -0.45 -0.85 -2.73; O 1.33 1.82 -1.95; O -2.80 -1.32 -0.15; O -0.20 3.06 0.64; O 2.71 -1.15 -1.27; Zn 1.85 -2.83 -0.50; O -2.91 1.16 1.40; O -2.31 2.00 -1.60", "imaginary_wavenumber_cm⁻¹": 196}, "end": {"metals_about_the_emptied_site": "In2Zn2"}, "end_over_the_start_eV": {"r²SCAN": -0.03, "HSE06": -0.02, "DD-PBE0": -0.02, "HISS": 0.03, "HSE06, relaxed": -0.02}, "barrier_eV": {"r²SCAN": 0.82, "HSE06": 0.85, "DD-PBE0": 0.86, "HISS": 0.95, "HSE06, relaxed": 0.84}, "barrier's_range_across_methods": {"eV": 0.13, "percent_of_their_mean": 15}, "zero-point_change_eV": -0.04, "rates": {"100 °C": {"prefactor_THz": 29.0, "log10_of_the_rate_per_second": {"r²SCAN": 2.4, "HSE06": 2.0, "DD-PBE0": 1.8, "HISS": 0.6, "HSE06, relaxed": 2.1}, "range_in_decades": 1.8}, "250 °C": {"prefactor_THz": 24.0, "log10_of_the_rate_per_second": {"r²SCAN": 5.5, "HSE06": 5.2, "DD-PBE0": 5.1, "HISS": 4.2, "HSE06, relaxed": 5.3}, "range_in_decades": 1.3}, "400 °C": {"prefactor_THz": 23.0, "log10_of_the_rate_per_second": {"r²SCAN": 7.2, "HSE06": 7.0, "DD-PBE0": 6.9, "HISS": 6.2, "HSE06, relaxed": 7.0}, "range_in_decades": 1.0}}}, {"hop": "the vacancy moves", "saddles_on_the_way": 4, "at_the_highest": "a rearrangement on the way", "film's_change": {"furthest_move": "O by 2.61 Å", "move_over_0.5_Å": "14 O, 2 Zn, 2 In and 1 Ga", "bonds_broken": "5 In–O, 2 Ga–O and 4 Zn–O", "bonds_made": "3 In–O, 2 Ga–O and 4 Zn–O"}, "saddle": {"its_unstable_mode_moves_most": "Zn", "moving_O's_metals": "Ga at 1.85 Å (4 O), Zn at 2.04 Å (4 O), In at 2.22 Å (5 O)", "atoms_within_3.5_Å_of_the_moving_O_xyz": "O 0.00 0.00 0.00; Ga -0.82 -1.57 -0.56; Zn 1.73 -0.66 0.86; In -1.51 1.03 1.25; Zn 0.63 1.49 -2.08; O -0.01 2.51 1.60; O -1.82 2.34 -0.36; O -2.42 -0.99 -1.43; O -1.49 -2.40 0.98; O 0.32 -2.57 -1.58; O 2.82 -0.95 -0.69; O 1.19 -2.27 1.76; Ga 1.82 -1.33 -2.24; Zn -0.41 -1.88 2.73; O 2.45 0.56 2.23", "imaginary_wavenumber_cm⁻¹": 62}, "end": {"metals_about_the_emptied_site": "In2GaZn"}, "end_over_the_start_eV": {"r²SCAN": -0.03, "HSE06": -0.06, "DD-PBE0": -0.04, "HISS": -0.04, "HSE06, relaxed": -0.06}, "barrier_eV": {"r²SCAN": 0.93, "HSE06": 0.89, "DD-PBE0": 0.9, "HISS": 0.92, "HSE06, relaxed": 0.9}, "barrier's_range_across_methods": {"eV": 0.04, "percent_of_their_mean": 4}, "zero-point_change_eV": 0.01, "rates": {"100 °C": {"prefactor_THz": 0.64, "log10_of_the_rate_per_second": {"r²SCAN": -0.8, "HSE06": -0.2, "DD-PBE0": -0.4, "HISS": -0.7, "HSE06, relaxed": -0.3}, "range_in_decades": 0.5}, "250 °C": {"prefactor_THz": 0.66, "log10_of_the_rate_per_second": {"r²SCAN": 2.8, "HSE06": 3.2, "DD-PBE0": 3.1, "HISS": 2.9, "HSE06, relaxed": 3.2}, "range_in_decades": 0.4}, "400 °C": {"prefactor_THz": 0.67, "log10_of_the_rate_per_second": {"r²SCAN": 4.8, "HSE06": 5.1, "DD-PBE0": 5.1, "HISS": 4.9, "HSE06, relaxed": 5.1}, "range_in_decades": 0.3}}}, {"hop": "the vacancy moves", "saddles_on_the_way": 4, "film's_change": {"furthest_move": "Zn by 2.12 Å", "move_over_0.5_Å": "1 Zn, 9 O, 1 Ga and 1 In", "bonds_broken": "2 In–O, 3 Ga–O and 1 Zn–O", "bonds_made": "4 In–O, 2 Ga–O and 1 Zn–O"}, "saddle": {"its_unstable_mode_moves_most": "O", "moving_O's_metals": "Ga at 1.77 Å (4 O), Ga at 1.78 Å (3 O)", "atoms_within_3.5_Å_of_the_moving_O_xyz": "O 0.00 0.00 0.00; Ga 0.45 -1.69 0.24; Ga 0.82 1.55 -0.35; O -0.41 2.69 0.38; O 1.66 -1.92 -1.27; O -2.51 1.08 -1.15; O 2.50 1.36 -0.94; O -0.86 -2.98 0.05; O 1.23 -2.55 1.68; O -0.51 0.25 -3.29; Ga -1.62 2.74 -1.05; Ga -2.17 -0.08 -2.55; In 0.24 -1.74 -2.99", "imaginary_wavenumber_cm⁻¹": 80}, "end": {"metals_about_the_emptied_site": "Ga2Zn"}, "end_over_the_start_eV": {"r²SCAN": 1.01, "HSE06": 1.05, "DD-PBE0": 1.09, "HISS": 1.18, "HSE06, relaxed": 1.06}, "barrier_eV": {"r²SCAN": 1.17, "HSE06": 1.19, "DD-PBE0": 1.23, "HISS": 1.31, "HSE06, relaxed": 1.2}, "barrier's_range_across_methods": {"eV": 0.14, "percent_of_their_mean": 12}, "zero-point_change_eV": -0.03, "rates": {"100 °C": {"prefactor_THz": 10.0, "log10_of_the_rate_per_second": {"r²SCAN": -2.7, "HSE06": -3.1, "DD-PBE0": -3.6, "HISS": -4.7, "HSE06, relaxed": -3.2}, "range_in_decades": 2.0}, "250 °C": {"prefactor_THz": 9.4, "log10_of_the_rate_per_second": {"r²SCAN": 1.7, "HSE06": 1.5, "DD-PBE0": 1.1, "HISS": 0.3, "HSE06, relaxed": 1.5}, "range_in_decades": 1.4}, "400 °C": {"prefactor_THz": 9.1, "log10_of_the_rate_per_second": {"r²SCAN": 4.2, "HSE06": 4.1, "DD-PBE0": 3.8, "HISS": 3.1, "HSE06, relaxed": 4.0}, "range_in_decades": 1.1}}}]}, {"charge": "0", "start": {"vacant_O_site_in_the_perfect_film": {"its_metals_(and_how_many_O_each_has)": "Ga at 1.82 Å (4 O), In at 2.13 Å (5 O), In at 2.18 Å (5 O)", "Bader_charge_e": -1.31, "electron's_potential_energy_over_the_mean_at_O_eV": 0.07}, "trapped_electrons": {"of_the_highest_filled_level": "In with 4 O has 22% (and gains 0.64 e), In with 4 O has 16% (and gains 0.49 e)", "closest_of_those_metals": "In–In at 2.86 Å, against 3.83 in the perfect film"}}, "search": "9 relaxations at neighbouring places, 36 NEBs and 36 saddles", "ionising": "It can give electrons to the conduction band. In r²SCAN the lowest such way found has its top 0.77 eV over the start. That is only an upper bound, and has no rate, since the band lies well over its true edge at this k-point. That way is lower than any hop that was found at this charge, so in r²SCAN it would probably ionise first.", "hops": [{"hop": "the vacancy moves", "saddles_on_the_way": 3, "film's_change": {"furthest_move": "O by 2.00 Å", "move_over_0.5_Å": "9 O, 3 In, 2 Ga and 1 Zn", "bonds_broken": "4 In–O, 5 Ga–O and 2 Zn–O", "bonds_made": "8 In–O and 3 Ga–O"}, "saddle": {"its_unstable_mode_moves_most": "O", "moving_O's_metals": "Ga at 1.80 Å (4 O), In at 2.01 Å (4 O)", "atoms_within_3.5_Å_of_the_moving_O_xyz": "O 0.00 0.00 0.00; Ga -0.65 0.14 1.67; In 1.21 -0.10 -1.59; Ga -1.14 -2.40 0.11; O -1.48 -1.55 1.77; O 0.73 -0.01 2.91; O -1.59 1.79 1.84; Ga 1.87 2.53 -0.11; O 0.29 3.12 -0.88; O 0.26 0.93 -3.11; O 2.75 1.42 -1.24; O -2.37 2.07 -1.19", "imaginary_wavenumber_cm⁻¹": 146}, "end": {"trapped_electrons": {"of_the_highest_filled_level": "Ga with 3 O has 20% (and gains 0.59 e), In with 4 O has 17% (and gains 0.57 e)", "closest_of_those_metals": "Ga–In at 2.60 Å, against 2.88 in the perfect film"}, "metals_about_the_emptied_site": "In2GaZn"}, "end_over_the_start_eV": {"r²SCAN": 0.44, "HSE06": 0.44, "DD-PBE0": 0.42, "HISS": 0.34}, "barrier_eV": {"r²SCAN": 1.33, "HSE06": 1.44, "DD-PBE0": 1.46, "HISS": 1.48}, "barrier's_range_across_methods": {"eV": 0.15, "percent_of_their_mean": 11}, "zero-point_change_eV": -0.04, "rates": {"100 °C": {"prefactor_THz": 20.0, "log10_of_the_rate_per_second": {"r²SCAN": -4.7, "HSE06": -6.2, "DD-PBE0": -6.4, "HISS": -6.7}, "range_in_decades": 2.1}, "250 °C": {"prefactor_THz": 18.0, "log10_of_the_rate_per_second": {"r²SCAN": 0.4, "HSE06": -0.7, "DD-PBE0": -0.8, "HISS": -1.0}, "range_in_decades": 1.5}, "400 °C": {"prefactor_THz": 17.0, "log10_of_the_rate_per_second": {"r²SCAN": 3.3, "HSE06": 2.4, "DD-PBE0": 2.3, "HISS": 2.1}, "range_in_decades": 1.1}}, "notes": ["At the end, relaxing in HSE06 led to another structure, with a move of 0.5 Å, so that has no value."]}], "notes": ["At the start, relaxing in HSE06 led to another structure, with a move of 1.3 Å, so that has no value."]}], "note_on_the_runs": "A run of rough relaxations has up to four, with the time of all and the steps of the longest.", "run_times": ["rough r²SCAN relaxations of a search, in our DFT code, 5 runs (167 atoms): 48 to 367 s each on 8 vCPUs (AMD EPYC).", "rough r²SCAN bands, with their saddles and descents, in our DFT code, 111 runs (167 atoms): 91 to 4,688 s each on 8 vCPUs (AMD EPYC, AMD EPYC 9755, Intel Xeon).", "rough r²SCAN relaxations of a search, in our DFT code, 6 runs (167 atoms): 463 to 1,847 s each on 4 vCPUs (AMD EPYC, Intel Xeon).", "a rough r²SCAN saddle and its descents, in our DFT code, 4 runs (167 atoms): 297 to 662 s each on 4 vCPUs (AMD EPYC, AMD EPYC 9755, Intel Xeon).", "r²SCAN saddle search and single point, in our DFT code, 5 runs (167 atoms): 294 to 499 s each on 8 vCPUs (AMD EPYC, AMD EPYC 9755, Intel Xeon).", "single points in HSE06, DD-PBE0, HISS, with the search for lower states, in our DFT code, 6 runs (167 atoms): 41 to 60 s each on one H100.", "HSE06 saddle search and single point, in our DFT code, 3 runs (167 atoms): 29 to 40 s each on one H100.", "r²SCAN relaxation and single point, in our DFT code, 4 runs (167 atoms): 220 to 521 s each on 8 vCPUs (AMD EPYC, AMD EPYC 9755, Intel Xeon).", "HSE06 relaxation and single point, in our DFT code, 3 runs (167 atoms): 27 to 35 s each on one H100.", "the whole cell's rough r²SCAN force constants, by finite differences, in our DFT code, 5 runs (167 atoms): 174 to 238 s each on one H100.", "single points in HSE06, DD-PBE0, HISS, with the search for lower states, in our DFT code, 2 runs (167 atoms): 38 to 99 s each on one H200.", "HSE06 saddle search and single point, in our DFT code (167 atoms): 65 s on one H200.", "HSE06 relaxation and single point, in our DFT code (167 atoms): 26 s on one H200.", "the whole cell's rough r²SCAN force constants, by finite differences, in our DFT code, 2 runs (167 atoms): 172 to 185 s each on one H200.", "single points in r²SCAN, HSE06, DD-PBE0, HISS, with the search for lower states, in our DFT code, 2 runs (167 atoms): 44 to 62 s each on one H100."]}